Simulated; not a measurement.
{"title": "Ordered monolayers of R–PO(OH)₂ (R = 1H,1H,2H,2H-perfluorohexyl) on bare Mo(110)", "method": "Plane-wave PAW DFT in VASP 6.6.1, at 0 K with no vibrations. rev-vdW-DF2 relaxed the structures, and r²SCAN+rVV10, optB88-vdW and BEEF-vdW are single points on those. The three vdW-DFs use VASP's recommended PAW datasets at 500 eV, and r²SCAN+rVV10 harder ones at 600 eV. The single points have real-space projectors, a dipole correction and on a metal a finer mesh of k-points than the relaxations. Smearing is Gaussian, of 0.15 eV on a metal and otherwise 0.03, and energies are extrapolated to none. At each density, rigid molecules with extended chains were packed from random starts, the learned potential PET-MAD-S with D3 relaxed and varied the best of those, and DFT relaxed the lowest few. The free molecule is the lowest of up to four conformers, with its chain extended. A second search on the potential began from the lowest arrangements of the heads and their protons that it had found with ethyl tails.", "known_errors": "This kind of calculation missed our marks against measured monolayers, each of which was compared at its measured density, or else at the one with the lowest energy per molecule. For 33 layers the change of work function was off by 0.5 to 0.6 eV (69 to 87%, by the functional), mostly too negative, which is about as poor as guessing one value. Only 8 of those were measured from a clean face, and there rev-vdW-DF2 was off by 0.4 eV (56%). The tilts of 22 were off by 23° (109%), mostly too large. The thicknesses of 13 were off by 18%, and the densities of 18 by 19%, both mostly too small. The energies are unchecked. A second, harder search of 55 random layers found a packing over 0.1 eV lower for 3 of them, by up to 0.3 eV (16%). It moved their changes of work function, which depend strongly on the packing, by about 0.14 eV (12%) on average, and by up to 1.6 eV. Finer k-points moved 16 layers' energies by at most 0.02 eV (0.3% on average). The layer is a perfect crystal with at most three molecules in its cell, on a flat face. So small a cell can space the heads unevenly, which overstates a layer's crowding. A real layer has disordered chains, domains and pinholes, and may rebuild the face, as thiolates do on Cu, Ag and Au by binding adatoms. The search started from the stated form of the head, with acidic protons free to move, so another form may be lower. No barrier to forming the layer, or to its falling apart, was calculated. The energies leave out the entropy that a gas loses on binding, and any solvent, so they don't by themselves say which density forms. ", "face": {"name": "bare Mo(110)", "made": "The slab was cut from the bulk crystal, with 4 atomic layers. The lowest 2 are held at the bulk's places. It keeps the lattice constants of r²SCAN+rVV10, and was relaxed again in each layer's own cell."}, "molecule": {"formula": "C₆H₆F₉O₃P", "smiles": "OP(=O)(O)CCC(F)(F)C(F)(F)C(F)(F)C(F)(F)F", "R": "1H,1H,2H,2H-perfluorohexyl"}, "equation": "R–PO(OH)₂ → RPO₃H* + ½ H₂", "notation": "* marks what is on the face, and a negative energy is downhill from the clean face and the gas. A tilt is from the face's normal, and the thickness runs from the clean face's highest atom to each molecule's highest, both other than H, and is averaged over the cell's molecules. The change of work function is that of the vacuum level over the face, against that under the slab.", "layers": [{"molecules_per_nm²": 3.58, "area_per_molecule_Å²": 28.0, "molecules_in_the_cell": 1, "k_points": "8×8", "energy_of_the_equation_per_molecule_eV": {"rev-vdW-DF2": -3.09, "r²SCAN+rVV10": -3.36, "optB88-vdW": -3.47, "BEEF-vdW": -2.78}, "energy_per_area_in_rev-vdW-DF2_eV_per_nm²": -11.1, "change_of_work_function_eV": {"rev-vdW-DF2": -0.17, "r²SCAN+rVV10": -0.24, "optB88-vdW": -0.15, "BEEF-vdW": -0.02}, "work_function_of_the_clean_slab_eV": {"rev-vdW-DF2": 4.86, "r²SCAN+rVV10": 4.76, "optB88-vdW": 4.85, "BEEF-vdW": 4.79}, "tilt_of_each_tail_degrees": [33], "thickness_Å": 10.6, "gauche_bonds_within_the_cell's_tails": 0, "each_molecule's_bonds_to_the_face_Å": ["O–Mo 2.17, O–Mo 2.23, O–Mo 2.27"], "packings_relaxed_with_the_potential": 239, "DFT's_other_packings_above_it_eV_per_molecule": [0.13, 0.33]}, {"molecules_per_nm²": 2.86, "area_per_molecule_Å²": 34.9, "molecules_in_the_cell": 1, "k_points": "6×8", "energy_of_the_equation_per_molecule_eV": {"rev-vdW-DF2": -3.1, "r²SCAN+rVV10": -3.38, "optB88-vdW": -3.44, "BEEF-vdW": -2.75}, "energy_per_area_in_rev-vdW-DF2_eV_per_nm²": -8.9, "change_of_work_function_eV": {"rev-vdW-DF2": -0.79, "r²SCAN+rVV10": -0.84, "optB88-vdW": -0.76, "BEEF-vdW": -0.66}, "work_function_of_the_clean_slab_eV": {"rev-vdW-DF2": 4.83, "r²SCAN+rVV10": 4.76, "optB88-vdW": 4.84, "BEEF-vdW": 4.79}, "tilt_of_each_tail_degrees": [48], "thickness_Å": 9.3, "gauche_bonds_within_the_cell's_tails": 0, "each_molecule's_bonds_to_the_face_Å": ["O–Mo 2.26, O–Mo 2.27, O–Mo 2.30, O–Mo 2.36"], "packings_relaxed_with_the_potential": 240, "DFT's_other_packings_above_it_eV_per_molecule": [0.14, 0.3]}, {"molecules_per_nm²": 2.38, "area_per_molecule_Å²": 41.9, "molecules_in_the_cell": 1, "k_points": "5×8", "energy_of_the_equation_per_molecule_eV": {"rev-vdW-DF2": -3.11, "r²SCAN+rVV10": -3.41, "optB88-vdW": -3.46, "BEEF-vdW": -2.73}, "energy_per_area_in_rev-vdW-DF2_eV_per_nm²": -7.4, "change_of_work_function_eV": {"rev-vdW-DF2": -0.02, "r²SCAN+rVV10": -0.07, "optB88-vdW": 0.0, "BEEF-vdW": 0.1}, "work_function_of_the_clean_slab_eV": {"rev-vdW-DF2": 4.83, "r²SCAN+rVV10": 4.76, "optB88-vdW": 4.85, "BEEF-vdW": 4.79}, "tilt_of_each_tail_degrees": [65], "thickness_Å": 7.9, "gauche_bonds_within_the_cell's_tails": 0, "each_molecule's_bonds_to_the_face_Å": ["O–Mo 2.13, O–Mo 2.25, O–Mo 2.25"], "packings_relaxed_with_the_potential": 239, "DFT's_other_packings_above_it_eV_per_molecule": [0.0, 0.05]}], "between_the_densities": {"molecules_per_nm²_with_the_lowest_energy_per_molecule": {"rev-vdW-DF2": 2.38, "r²SCAN+rVV10": 2.38, "optB88-vdW": 3.58, "BEEF-vdW": 3.58}, "one_density_is_within_0.05_eV_of_the_lowest_in_every_method": true, "energy_of_each_added_molecule_eV": {"from 2.38 to 2.86 per nm²": {"rev-vdW-DF2": -3.0, "r²SCAN+rVV10": -3.3, "optB88-vdW": -3.4, "BEEF-vdW": -2.8}, "from 2.86 to 3.58 per nm²": {"rev-vdW-DF2": -3.1, "r²SCAN+rVV10": -3.3, "optB88-vdW": -3.6, "BEEF-vdW": -2.9}}, "note": "An added molecule's energy is a small difference between two layers, which magnifies their errors several times."}, "structure_of_one_layer": {"molecules_per_nm²": 3.58, "cell_Å": [[5.446, 0.0, 0.0], [-1.815, 5.134, 0.0], [0.0, 0.0, 36.0]], "atoms_Å": ["Mo 0.91 1.28 1.00 held", "Mo 1.82 2.57 3.22 held", "Mo 2.73 3.85 5.46", "Mo 0.06 -0.10 7.65", "Mo 0.00 3.85 1.00 held", "Mo 2.72 0.00 3.22 held", "Mo 3.64 1.27 5.47", "Mo -0.92 2.62 7.72", "Mo 3.63 1.28 1.00 held", "Mo -0.91 2.57 3.22 held", "Mo -0.01 3.87 5.43", "Mo 2.69 0.04 7.65", "Mo 2.72 3.85 1.00 held", "Mo 0.00 0.00 3.22 held", "Mo 0.89 1.29 5.48", "Mo 1.80 2.53 7.53", "O 4.71 2.29 9.85", "P 4.04 1.04 10.42", "O 4.06 -0.15 9.40", "O 2.53 1.29 10.88", "C 4.88 0.48 11.90", "C 4.03 -0.47 12.76", "C 4.89 -1.06 13.86", "F 5.83 -1.93 13.32", "F 5.60 -0.07 14.50", "C 4.07 -1.85 14.92", "F 3.07 -1.04 15.38", "F 3.49 -2.92 14.27", "C 4.86 -2.40 16.15", "F 5.79 -3.30 15.70", "F 5.51 -1.37 16.77", "C 4.00 -3.11 17.25", "F 4.84 -3.62 18.18", "F 3.17 -2.23 17.85", "F 3.27 -4.11 16.72", "H 1.93 1.34 10.06", "H 5.79 -0.03 11.53", "H 5.20 1.35 12.47", "H 3.19 0.07 13.21", "H 3.62 -1.31 12.16"]}, "run_times": ["rev-vdW-DF2 relaxation of a molecule in VASP, with the learned potential PET-MAD-S choosing the steps, 4 runs (25 atoms): 534 to 1,368 s each on 32 vCPUs (AMD EPYC, Intel Xeon).", "single points of a molecule in VASP, in rev-vdW-DF2, optB88-vdW, BEEF-vdW (25 atoms): 725 s on 32 vCPUs (AMD EPYC).", "single points of a molecule in VASP, in r²SCAN+rVV10 (25 atoms): 370 s on 32 vCPUs (AMD EPYC).", "rev-vdW-DF2 relaxation of a molecule in VASP, with the learned potential PET-MAD-S choosing the steps (2 atoms): 160 s on 8 vCPUs (AMD EPYC).", "single points of a molecule in VASP, in rev-vdW-DF2, optB88-vdW, BEEF-vdW (2 atoms): 206 s on 8 vCPUs (AMD EPYC).", "single points of a molecule in VASP, in r²SCAN+rVV10 (2 atoms): 183 s on 8 vCPUs (AMD EPYC).", "search over packings with the learned potential PET-MAD-S and D3, 18 runs (28 to 48 atoms): 135 to 818 s each on 16 vCPUs (AMD EPYC, Intel Xeon).", "rev-vdW-DF2 relaxation in VASP, with the learned potential PET-MAD-S choosing the steps, 19 runs (16 to 48 atoms): 856 to 6,387 s each on 16 vCPUs (AMD EPYC, Intel Xeon).", "single points in VASP, in rev-vdW-DF2, optB88-vdW, BEEF-vdW, 10 runs (16 to 48 atoms): 1,812 to 4,165 s each on 16 vCPUs (AMD EPYC).", "single points in VASP, in r²SCAN+rVV10, 6 runs (16 to 48 atoms): 2,189 to 5,113 s each on 32 vCPUs (AMD EPYC).", "single points in VASP, in rev-vdW-DF2, with spin, 3 runs (40 to 48 atoms): 1,168 to 1,711 s each on 16 vCPUs (AMD EPYC)."]}